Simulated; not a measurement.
{"reaction": "TiH3F + BH3 → TiH4 + BH2F", "what": "Exchange of ligands in the gas: F on Ti changes places with H on the B of BH3.", "about": "One reaction of two uncharged molecules in the gas. The first is a precursor for atomic layer or chemical vapour deposition, a fragment of one or the product of its earlier exchanges, and the other a co-reactant, etchant, by-product or radical that it may meet. Such reactions run where doses overlap, and are only analogues of those on a surface. The reaction was listed by rule, so the same pair may react faster in another way, and its molecules may never have been made. Each is taken as a monomer, though some, such as BH3 and many of Al's, dimerise. Formulas show which atoms are joined, and no multiple bonds.", "method": {"program": "PySCF 2.15.1, in Gaussian basis sets with density fitting. Elements beyond Kr have scalar-relativistic core potentials, and lighter ones no relativity.", "search": "The learned potential OrbMol-v2 searched each molecule's shapes, conformers and spins. It sought the path from random guesses with the bonds half made, and by drawing the free molecules together, and followed each saddle down on both sides. Isomers of one complex are taken to interconvert freely.", "structures": "The lowest few forms of each molecule and the lowest path's saddles were relaxed in ωB97X-D3(BJ), in def2-TZVP with def2-SVP on C and H. So were that path's intermediates, and the reactants' complex and the deepest one where the potential binds them by over 34 kJ/mol, in one whole spin. That functional also gave the harmonic vibrations (by finite differences), the dipoles, the Mayer bond orders and the Hirshfeld charges, whose free atoms are spherical, spin-restricted Hartree–Fock ones.", "energies": "Single points on those structures in def2-TZVPD, with no counterpoise correction. ωB97M-V is the main method, and each molecule has the spin that is lowest in it. Open shells are unrestricted, and so is a singlet saddle, pair's complex or molecule with a partly filled d shell, where ωB97X-D3(BJ) finds that lower. Those states were tested for stability only in that functional, from which the others start. The d⁰ molecules of Cr, Ru and Os were tested too, unless a doubt says otherwise, but are taken as open shells only where all four functionals prefer that by 8 kJ/mol or more, since exact exchange favours it. Other singlet molecules are restricted and untested. r²SCAN has no exact exchange, and usually puts barriers too low. Spin–orbit coupling is left out, but for the levels of free O, OH and halogen atoms, which are from separate first-order PBE0 runs in our DFT code.", "CCSD(T)": "On restricted Hartree–Fock orbitals with a frozen core, in def2-TZVPP, plus MP2's change on going to def2-QZVPP. It isn't extrapolated to a complete basis. Transition metals' outer s and p shells, and the d shells of Ga to Br and In to I, are correlated in these valence bases with no counterpoise correction, which overbinds their saddles and complexes (by up to 26 kJ/mol, or 39%, in a few tests in MP2).", "thermal_terms": "Ideal gases at 1 bar, of rigid rotors with unscaled harmonic vibrations, each in one conformer. The entropy of modes under about 100 cm⁻¹ is damped by Grimme's formula. All the methods share these terms.", "rates": "Transition-state theory from the free reactants over each saddle, with Eckart's tunnelling. That is in series with their meeting, as hard spheres 5 Å across, and with the products' parting, by detailed balance with such a meeting (or for a single product, with its falling apart at kT/h). They're forward rates, in the limit of high pressure, with any complex in a steady state. An error of 10 kJ/mol changes one eightfold at 300 °C. The shared entropies' error can be tenfold too, and isn't in the spread."}, "known_errors": ["Against measurements on small molecules, ωB97M-V missed three of our five marks. Its reaction enthalpies are off by 7 kJ/mol on average (8%) in 27 cases with no transition metal, which passed, and by 20 (24%) in 14 with one, which missed. Its 16 rates of abstraction are off threefold on average, which passed. Its 12 other rates are off twentyfold, and their changes between like cases by 106%, which missed. The worst are its only two of transition metals: Ti(NMe2)4 with NH3 is ten million times too slow, for no known reason, and Fe(CO)4 with H2, which changes spin, 20,000 times too fast. Its 20 activation energies are off by 7 kJ/mol (42%), which missed. In that order CCSD(T), which lacks that Ti case, is off by 6%, 16%, elevenfold, eightfold and 21%. Four more cases have no calculated rate. Nearly all the rates are of silanes and germanes, and none is of Mo, W, Ru, Rh or Ir, nor of an exchange between centres, a silylation, an addition to an oxo or a transfer of O.", "In 47 random cases with a rate, most of them small, a separate search from other random starts gave one over ten times higher in 1 (2%), by 300,000 times, and over ten times lower in 2.", "DFT refines only the potential's lowest saddle for a stage, unless that fails. "], "molecules": {"TiH3F": {"spin": "singlet", "reacting_bonds": ["Ti–F 1.74 Å, order 1.00"], "dipole_D": 0.71, "symmetry_number": 3}, "BH3": {"spin": "singlet", "reacting_bonds": ["B–H 1.20 Å, order 0.98"], "charges_e": ["B +0.18"], "dipole_D": 0.0, "symmetry_number": 6}, "TiH4": {"spin": "singlet", "reacting_bonds": ["Ti–H 1.69 Å, order 0.97"], "dipole_D": 0.0, "symmetry_number": 12}, "BH2F": {"spin": "singlet", "reacting_bonds": ["B–F 1.32 Å, order 1.21"], "charges_e": ["B +0.26"], "dipole_D": 0.79, "symmetry_number": 2}}, "reaction_enthalpy_at_298_K_kJ_mol": {"ωB97M-V": 93.4, "PW6B95-D3(BJ)": 92.3, "PBE0-D3(BJ)": 96.2, "r²SCAN-D4": 104.4, "CCSD(T)": 99.4, "range": "12.1 kJ/mol, 12% of their mean size", "signs": "agree"}, "of_which_zero_point_kJ_mol": -3.1, "reaction_entropy_at_298_K_J_mol_K": 0.8, "ωB97M-V_reaction_free_energy_at_1_bar_kJ_mol": {"100 °C": 93.1, "200 °C": 93.1, "300 °C": 93.1, "400 °C": 93.1}, "paths": [{"whole_spin": "singlet", "tries": 64, "path": "The lowest found. A lower one may exist.", "stages": [{"no_barrier": "On the potential the free reactants can fall together into the products' complex with no barrier. ωB97X-D3(BJ) single points at 27 places on that approach, from +1 to -72 kJ/mol over those molecules in their lowest spins, show none over 4 kJ/mol, though one between two of them wouldn't show, and that functional and basis tend to bind more than ωB97M-V does."}], "lowest_complexes_found": [{"what": "the reactants' complex", "enthalpy_over_the_free_reactants_at_298_K_kJ_mol": {"ωB97M-V": -222.4, "PW6B95-D3(BJ)": -241.1, "PBE0-D3(BJ)": -248.6, "r²SCAN-D4": -248.6, "range": "26.2 kJ/mol, 11% of their mean size", "signs": "agree"}, "entropy_at_298_K_J_mol_K": -142.4, "parting": ["Ti–F 1.75 Å, order 0.97", "B–H 1.27 Å, order 0.68"], "forming": ["Ti–H 1.93 Å, order 0.29", "B–F 3.42 Å, order 0.00"], "other_bonds_between_the_two": ["Ti–B 2.12 Å, order 0.61", "Ti–H 1.93 Å, order 0.29", "H–B 1.25 Å, order 0.71"], "charge_on_the_first_reactants_atoms_e": 0.1}]}], "rates": {"no_saddle": "The methods enter only by the reaction's free energy, so their agreement says nothing of the rate's error.", "°C": [100, 200, 300, 400], "log10_rate_constant_cm3_per_molecule_and_s": {"ωB97M-V": [-22.3, -19.5, -17.7, -16.4], "PW6B95-D3(BJ)": [-22.2, -19.4, -17.6, -16.3], "PBE0-D3(BJ)": [-22.7, -19.8, -18.0, -16.6], "r²SCAN-D4": [-23.9, -20.8, -18.7, -17.3], "CCSD(T)": [-23.2, -20.2, -18.2, -16.9], "range": [1.7, 1.4, 1.1, 1.0]}, "ωB97M-V_log10_chance_per_collision": [-13.1, -10.4, -8.6, -7.3], "ωB97M-V_limited_at_300_°C_by": "the products' parting, so this is only a ceiling, and the need to line up can make the real rate far lower"}, "doubts": ["Some of these results are doubtful; see the notes after them."], "notes_on_the_results": {"doubts": ["At 100 °C and 1 bar a complex's free energy in ωB97M-V is 169 kJ/mol under both the free reactants' and the products'. So once collisions have cooled it the pair can be held there, and the products may come far more slowly than this rate, which counts only free reactants."]}, "run_times": ["search over shapes, conformers and spins, with the learned potential OrbMol-v2, 4 runs (4 to 5 atoms): 12 to 27 s each on 4 vCPUs (AMD EPYC).", "ωB97X-D3(BJ) relaxations and vibrations, and single points in four functionals, in PySCF, 4 runs (4 to 5 atoms): 14 to 56 s each on 4 vCPUs (AMD EPYC).", "search for a reaction's path, with the learned potential OrbMol-v2 (9 atoms): 131 s on 16 vCPUs (AMD EPYC).", "ωB97X-D3(BJ) single points along a path, in PySCF (9 atoms): 124 s on 4 vCPUs (AMD EPYC).", "ωB97X-D3(BJ) relaxation of a complex, its vibrations, and single points in four functionals, in PySCF (9 atoms): 179 s on 4 vCPUs (AMD EPYC).", "CCSD(T) in a triple-zeta basis, and MP2 in that and a quadruple-zeta one, in PySCF, 4 runs (4 to 5 atoms): 5 to 86 s each on 4 vCPUs (AMD EPYC)."]}